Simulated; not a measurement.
{"series": "Adsorption of OHx on bare NiSi(010), in the setting Pnma, whose b is the shortest axis", "what_changes": "the number of H", "about": "These values are gathered from the members' own records, and the series may have further members that aren't given here. A pair of members is compared in the methods that have both. The methods disagree on it if two put it in opposite orders, each by more than any stated margin, and it's otherwise too close to tell if one is within that margin. Signs are counted likewise. A percentage is null where the mean size is within the margin. Agreement between methods doesn't show that they're right.", "quantities": [{"quantity": "adsorption energy, in eV", "methods_and_checks": ["Plane-wave PAW DFT, with one adsorbate in a periodic slab's cell. A learned potential proposed the poses, r²SCAN+rVV10 relaxed the best, and the other functionals took its lowest structure, which they relaxed again on metals and left as it was elsewhere, so another form may be lower in them. Each value is for the lowest structure found in which the adsorbate stays whole, counted from the clean slab and the free adsorbate, and is negative for binding. A member that reacted in every start, or in effect in its lowest structure, is missing. Reactions weren't searched for and no barrier was calculated, so a member with no remark on a lower product may be only metastable too. Members can also differ in their cell, as each one's coverage shows, and unlike surfaces in their slab's thickness and in how fully they're ended."], "members": [{"member": "O", "note": "0.9 per nm²; O bonded to the surface's Si at 1.70 Å, with 2 Ni–Si bonds of the slab opened; counted from a metastable form of the clean slab; its class is unchecked against measurements; its own record has a doubt", "r²SCAN+rVV10": -6.55, "rev-vdW-DF2": -6.74, "vdW-DF2": -6.37, "RPBE": -5.95}, {"member": "OH", "note": "0.9 per nm²; O bonded to the surface's Si at 1.65 Å; counted from a metastable form of the clean slab; its class is unchecked against measurements; its own record has a doubt", "r²SCAN+rVV10": -4.43, "rev-vdW-DF2": -4.39, "vdW-DF2": -3.95, "RPBE": -3.98}, {"member": "H2O", "note": "0.9 per nm²; O bonded to the surface's Si at 1.90 Å; counted from a metastable form of the clean slab; its class is unchecked against measurements", "r²SCAN+rVV10": -0.81, "rev-vdW-DF2": -0.61, "vdW-DF2": -0.28, "RPBE": -0.27}], "agreement": {"margin": 0.05, "all methods": {"on_each_member's_sign": {"agree": 3, "disagree": 0}, "on_each_pair's_order": {"agree": 3, "disagree": 0}}, "rev-vdW-DF2 against r²SCAN+rVV10": {"on_each_member's_sign": {"agree": 3, "disagree": 0}, "on_each_pair's_order": {"agree": 3, "disagree": 0}, "mean_difference": 0.0167, "mean_absolute_difference_as_percent_of_the_mean_size": 3.6, "mean_absolute_difference_in_changes_between_members_as_percent_of_their_mean_size": 6.8}, "vdW-DF2 against r²SCAN+rVV10": {"on_each_member's_sign": {"agree": 3, "disagree": 0}, "on_each_pair's_order": {"agree": 3, "disagree": 0}, "mean_difference": 0.397, "mean_absolute_difference_as_percent_of_the_mean_size": 10.1, "mean_absolute_difference_in_changes_between_members_as_percent_of_their_mean_size": 6.1}, "RPBE against r²SCAN+rVV10": {"on_each_member's_sign": {"agree": 3, "disagree": 0}, "on_each_pair's_order": {"agree": 3, "disagree": 0}, "mean_difference": 0.53, "mean_absolute_difference_as_percent_of_the_mean_size": 13.5, "mean_absolute_difference_in_changes_between_members_as_percent_of_their_mean_size": 2.6}}}]}